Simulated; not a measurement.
{"subject": "Segregation of Ti to the Σ17 (410)[001] symmetric tilt boundary of Cu (fcc)", "series": ["Guests at the Σ17 (410)[001] symmetric tilt boundary of Cu (fcc), in which the guest changes", "Ti at the grain boundaries of Cu (fcc), in which the boundary changes", "Ti at the Σ17 (410)[001] symmetric tilt boundary of fcc metals, in which the host changes"], "method": "Plane-wave PAW r²SCAN, at a cutoff of 450 eV, with no spin–orbit coupling, zero-point energy or entropy. The periodic cell has 162 sites and one guest for every 0.79 nm² of the boundary, 9.1 Å from its images. Its size is fixed, and its second boundary, whose atoms are held, is 12.0 Å away. The learned potential PET-MAD proposed forms at the boundary from 24 starts. r²SCAN relaxed 7 of those forms, mostly the likeliest to be lowest. The perfect crystal, in a cell of 108 sites, was searched likewise. The starts had the guest both on sites and in holes, and an atom that it replaces goes to the perfect crystal. A guest beside a vacancy wasn't tried, and a large one may lie lower there. Relaxations ran to 0.015 eV/Å, looser than the program's default, on 4 k-points with a Gaussian smearing of 0.25 eV. Each energy is a single point on 32 k-points, at a smearing of 0.15 eV, with a search for lower electronic states, extrapolated to no smearing. In those the program solves a few k-points and interpolates to the rest, which isn't its default, and the search's trials take a coarser mesh. The other cells' meshes are about as dense. The other methods are such single points on r²SCAN's lowest structures, scaled to their own volume of Cu: PBEsol (360 eV, lengths × 0.9964) and RPBE (360 eV, lengths × 1.0269). Neighbours are an element's atoms up to 1.25 times as far as its nearest. A segregation energy is a form's energy less that of the guest's lowest form in the perfect crystal, so a negative one means that the boundary binds it. Whether the guest would dissolve or precipitate isn't tested.", "known_errors": "In our tests on 14 cases in metals, twice the area moved the lowest segregation energy by 0.04 eV on average (6% of the mean size, and at most 0.20 eV), and the change in the work of separation by 0.05 eV on average (5% of the mean size, and at most 0.39 eV). Harder searches on other potentials found a form over 0.05 eV lower, in the bulk or at the boundary, in none of 40 random cases, and on the faces in 1 of 40.", "lab_check": "This sort missed its lab check, of segregation energies in metals. Differences between guests' enthalpies in one metal were off by 0.43 eV, or 139% of their measured size. The median of three of our higher-energy boundaries stood for a polycrystal. Ours is the lowest site's energy at 0 K, while a measurement is made hot, and averages over many sites.", "clean_boundary": {"method": "r²SCAN", "crystal": "fcc", "sigma": 17, "disorientation_deg": 28.07, "energy_J_m2": 0.984, "excess_volume_A": 0.25, "work_of_separation_J_m2": 2.79, "roomiest_hole_radius_A": 2.03, "roomiest_hole_radius_in_the_bulk_A": 1.79, "repeat_in_coincidence_cells": 1, "found_by": "A search of 1,750 trials on interatomic potentials, ranked by the learned PET-MAD, varied the grains' slide, the boundary's number of atoms and its repeat, at the crystal's composition. r²SCAN relaxed the lowest candidates, and this is the lowest of those that ended soundly, or the simplest that ties with it."}, "in_the_perfect_crystal": [{"form": "in place of Cu", "r²SCAN": {"site_without_the_guest": {"neighbours": "12 Cu at a mean 2.53 Å", "Voronoi_volume_A3": 11.4}, "guest_to_neighbours_A": {"Cu": [2.57, 2.57, 2.57, 2.57, 2.57, 2.57, 2.57, 2.57, 2.57, 2.57, 2.57, 2.57]}, "guest_Voronoi_volume_A3": 12.0, "largest_move_of_the_host_A": 0.04, "guest_Bader_charge_e": 1.39, "guest_Hirshfeld_moment_muB": 0.0}, "PBEsol": {"guest_Hirshfeld_moment_muB": 0.0}, "RPBE": {"guest_Hirshfeld_moment_muB": 0.0}}], "at_the_boundary": [{"form": "in place of Cu, on the plane (the roomiest site)", "such_places_per_nm2": 3.79, "r²SCAN": {"site_without_the_guest": {"neighbours": "14 Cu at a mean 2.78 Å", "Voronoi_volume_A3": 14.5}, "guest_to_neighbours_A": {"Cu": [2.65, 2.66, 2.69, 2.69, 2.69, 2.69, 2.86, 2.86, 2.9, 2.9, 2.91, 2.91, 2.92, 2.93]}, "guest_Voronoi_volume_A3": 15.0, "largest_move_of_the_host_A": 0.08, "guest_Bader_charge_e": 1.43, "guest_Hirshfeld_moment_muB": 0.66, "segregation_energy_eV": -0.84}, "PBEsol": {"guest_Hirshfeld_moment_muB": 0.0}, "RPBE": {"guest_Hirshfeld_moment_muB": 0.0}}, {"form": "on a site of Cu, whose atom it has pushed into a hole, on the plane", "such_places_per_nm2": 3.79, "r²SCAN": {"site_without_the_guest": {"neighbours": "14 Cu at a mean 2.78 Å", "Voronoi_volume_A3": 14.5}, "guest_off_that_site_A": 0.34, "guest_to_neighbours_A": {"Cu": [2.33, 2.5, 2.5, 2.67, 2.68, 2.86, 2.86, 2.87, 2.87]}, "guest_Voronoi_volume_A3": 14.1, "largest_move_of_the_host_but_for_the_pushed_atom_A": 0.25, "guest_Bader_charge_e": 1.43, "guest_Hirshfeld_moment_muB": 0.0, "segregation_energy_eV": -0.26}}, {"form": "in place of Cu, on the plane", "such_places_per_nm2": 3.79, "r²SCAN": {"site_without_the_guest": {"neighbours": "12 Cu at a mean 2.58 Å", "Voronoi_volume_A3": 12.3}, "guest_to_neighbours_A": {"Cu": [2.6, 2.6, 2.61, 2.62, 2.65, 2.65, 2.65, 2.65, 2.65, 2.65, 2.71, 2.71]}, "guest_Voronoi_volume_A3": 13.2, "largest_move_of_the_host_A": 0.17, "guest_Bader_charge_e": 1.39, "guest_Hirshfeld_moment_muB": 0.0, "segregation_energy_eV": -0.21}}, {"form": "in place of Cu, 2.7 Å from the plane", "such_places_per_nm2": 7.59, "r²SCAN": {"site_without_the_guest": {"neighbours": "12 Cu at a mean 2.55 Å", "Voronoi_volume_A3": 11.6}, "guest_to_neighbours_A": {"Cu": [2.51, 2.51, 2.53, 2.53, 2.56, 2.57, 2.6, 2.6, 2.65, 2.65, 2.66, 2.79]}, "guest_Voronoi_volume_A3": 12.3, "largest_move_of_the_host_A": 0.16, "guest_Bader_charge_e": 1.38, "guest_Hirshfeld_moment_muB": 0.0, "segregation_energy_eV": -0.17}}, {"form": "in place of Cu, 1.9 Å from the plane", "such_places_per_nm2": 7.59, "r²SCAN": {"site_without_the_guest": {"neighbours": "12 Cu at a mean 2.56 Å", "Voronoi_volume_A3": 11.7}, "guest_to_neighbours_A": {"Cu": [2.44, 2.49, 2.49, 2.53, 2.62, 2.62, 2.64, 2.64, 2.66, 2.66, 2.69, 2.81]}, "guest_Voronoi_volume_A3": 12.5, "largest_move_of_the_host_A": 0.13, "guest_Bader_charge_e": 1.38, "guest_Hirshfeld_moment_muB": 0.0, "segregation_energy_eV": -0.12}}, {"form": "in place of Cu, 2.2 Å from the plane", "such_places_per_nm2": 7.59, "r²SCAN": {"site_without_the_guest": {"neighbours": "12 Cu at a mean 2.58 Å", "Voronoi_volume_A3": 11.9}, "guest_to_neighbours_A": {"Cu": [2.43, 2.5, 2.5, 2.58, 2.58, 2.59, 2.61, 2.64, 2.64, 2.67, 2.82, 2.83]}, "guest_Voronoi_volume_A3": 12.6, "largest_move_of_the_host_A": 0.09, "guest_Bader_charge_e": 1.37, "guest_Hirshfeld_moment_muB": 0.0, "segregation_energy_eV": -0.11}}, {"form": "in place of Cu, on the plane (the tightest site)", "such_places_per_nm2": 3.79, "r²SCAN": {"site_without_the_guest": {"neighbours": "10 Cu at a mean 2.42 Å", "Voronoi_volume_A3": 10.8}, "guest_to_neighbours_A": {"Cu": [2.45, 2.45, 2.46, 2.46, 2.46, 2.46, 2.46, 2.47, 2.6, 2.6]}, "guest_Voronoi_volume_A3": 11.7, "largest_move_of_the_host_A": 0.09, "guest_Bader_charge_e": 1.31, "guest_Hirshfeld_moment_muB": 0.0, "segregation_energy_eV": 0.58}}], "lowest_form": {"segregation_energy_eV": {"r²SCAN": -0.84, "PBEsol": -0.81, "RPBE": -0.64}, "agreement": "The methods agree on the sign. In r²SCAN, PBEsol and RPBE the boundary binds the guest. They span 0.20 eV, or 24% of the largest."}, "cohesion": {"method": "The cell is parted at the weakest cut that was found for the clean boundary (others may be as weak) by 13 Å of vacuum, with a dipole correction, and relaxed. The change in the work of separation is the guest's energy on the faces less that in its lowest form at the boundary (Rice and Wang's measure), so a positive one strengthens it and a negative one embrittles it. This is ideal brittle parting, with no plasticity, and it matters only as far as the guest gathers there. r²SCAN relaxed 4 of the potential's forms on the faces.", "lab_check": "This sort passed its lab check, of the sign of a guest's effect on cohesion in metals. Most of those measurements are loose, and the size of the change is unchecked.", "with_the_guest_in_its_lowest_form_on_or_just_under_either_face": {"form": "in place of Cu, 2.0 Å beneath the outermost plane of a face", "r²SCAN": {"site_without_the_guest": {"neighbours": "12 Cu at a mean 2.51 Å", "Voronoi_volume_A3": 11.2}, "guest_to_neighbours_A": {"Cu": [2.43, 2.52, 2.54, 2.55, 2.57, 2.58, 2.58, 2.59, 2.59, 2.59, 2.61, 2.61]}, "guest_Voronoi_volume_A3": 11.9, "largest_move_of_the_host_A": 0.15, "guest_Bader_charge_e": 1.39, "guest_Hirshfeld_moment_muB": 0.0, "change_in_work_function_eV": -0.07, "segregation_energy_eV": -0.29}, "PBEsol": {"guest_Hirshfeld_moment_muB": 0.0}, "RPBE": {"guest_Hirshfeld_moment_muB": 0.0}, "change_in_work_of_separation_eV_per_guest": {"r²SCAN": 0.54, "PBEsol": 0.52, "RPBE": 0.35}, "at_this_coverage": {"r²SCAN": {"J_m2": 0.11, "percent_of_the_clean_work": 3.9}}, "agreement": "The methods agree on the sign. In r²SCAN, PBEsol and RPBE it raises the work of separation of the boundary. They span 0.19 eV, or 35% of the largest."}, "with_the_guest_left_where_that_cut_finds_it": {"form": "in place of Cu, 0.5 Å beneath the outermost plane of a face, though open to the vacuum", "r²SCAN": {"site_without_the_guest": {"neighbours": "8 Cu at a mean 2.50 Å"}, "guest_off_that_site_A": 0.31, "guest_to_neighbours_A": {"Cu": [2.59, 2.59, 2.63, 2.63, 2.65, 2.67, 2.68, 2.68]}, "largest_move_of_the_host_A": 0.14, "guest_Bader_charge_e": 1.25, "guest_Hirshfeld_moment_muB": 1.29, "change_in_work_function_eV": -0.12, "segregation_energy_eV": 0.15}, "PBEsol": {"guest_Hirshfeld_moment_muB": 0.58}, "RPBE": {"guest_Hirshfeld_moment_muB": 1.16}, "change_in_work_of_separation_eV_per_guest": {"r²SCAN": 0.99, "PBEsol": 1.08, "RPBE": 1.04}, "at_this_coverage": {"r²SCAN": {"J_m2": 0.2, "percent_of_the_clean_work": 7.2}}, "agreement": "The methods agree on the sign. In r²SCAN, PBEsol and RPBE it raises the work of this parting, which isn't the easiest. They span 0.09 eV, or 8% of the largest."}}, "structure": {"about": "The lowest form at the boundary, relaxed in r²SCAN, in Å, from the guest outwards. The boundary is normal to z.", "cell": [[5.363, -7.371, 0.0], [5.363, 7.371, 0.0], [0.0, 0.0, 23.923]], "atoms": "Ti 0.00 0.00 0.00; Cu -1.83 -1.92 0.01; Cu 1.83 -1.92 0.00; Cu 1.85 1.57 -1.16; Cu -1.85 1.57 -1.16; Cu 1.85 1.57 1.17; Cu -1.85 1.57 1.17; Cu 0.00 -2.18 -1.84; Cu 0.00 -2.18 1.85; Cu 1.82 -0.59 -2.18; Cu -1.82 -0.59 -2.18; Cu 1.81 -0.59 2.19; Cu -1.82 -0.59 2.19; Cu 0.00 1.10 -2.70; Cu 0.00 1.10 2.71; Cu -3.56 -0.04 0.02; Cu 3.57 -0.04 0.00; Cu 0.00 3.30 -1.52; Cu 0.00 3.30 1.53; Cu 0.00 -3.68 0.00; Cu -1.78 3.67 0.00; Cu 1.78 3.67 0.00; Cu 0.00 -1.00 -4.02; Cu 0.00 -1.00 4.02; Cu 3.59 -2.22 -1.86; Cu -3.59 -2.22 -1.86; Cu 3.59 -2.22 1.87; Cu -3.59 -2.22 1.87; Cu 1.78 -4.03 -1.54; Cu -1.77 -4.03 -1.54; Cu 1.77 -4.03 1.55; Cu -1.78 -4.03 1.55; Cu 3.60 1.12 -2.76; Cu -3.60 1.12 -2.76; Cu 3.60 1.12 2.77; Cu -3.60 1.12 2.77; Cu 1.79 2.93 -3.21; Cu -1.79 2.93 -3.21; Cu 1.79 2.93 3.22; Cu -1.79 2.93 3.22; Cu 1.78 0.72 -4.43; Cu -1.79 0.72 -4.43; Cu 1.78 0.72 4.44; Cu -1.79 0.72 4.44; Cu 1.79 -2.70 -3.62; Cu -1.79 -2.69 -3.61; Cu 1.79 -2.70 3.63; Cu -1.79 -2.69 3.63; Cu 0.00 2.47 -4.89; Cu 0.00 -4.44 -3.21; Cu 3.58 -1.00 -4.03; Cu 0.00 5.49 0.00; Cu -3.58 -1.00 -4.03; Cu 0.00 -4.44 3.22; Cu 0.00 2.47 4.90; Cu 3.58 -1.00 4.04; Cu -3.59 -1.00 4.04; Cu 0.00 4.66 -3.61; Cu 0.00 4.66 3.62; Cu 0.01 -5.82 -1.15; Cu 0.00 -5.82 1.16; Cu 0.00 0.30 -6.18; Cu -0.01 0.30 6.19; Cu 1.78 -1.42 -5.77; Cu 0.00 -3.15 -5.35; Cu -1.79 -1.42 -5.77; Cu 0.00 -3.15 5.36; Cu 1.78 -1.42 5.78; Cu -1.79 -1.42 5.78; Cu 1.78 4.22 -5.35; Cu -1.79 4.22 -5.35; Cu 1.78 4.22 5.36; Cu -1.79 4.22 5.36; Cu 0.00 6.78 -2.19; Cu 0.00 6.78 2.20; Cu 1.78 2.02 -6.60; Cu -1.79 2.02 -6.61; Cu 1.78 2.03 6.62; Cu 3.57 0.30 -6.18; Cu -1.79 2.02 6.62; Cu -3.58 0.30 -6.19; Cu 3.57 0.30 6.19; Cu -1.79 -4.90 -4.90; Cu 1.78 -4.90 -4.90; Cu -3.58 0.30 6.20; Cu 1.78 -4.90 4.91; Cu -1.79 -4.90 4.91; Cu -0.01 -1.84 -7.52; Cu -0.01 -1.84 7.53; Cu -0.01 3.77 -7.07; Cu 0.00 -6.66 -4.46; Cu 0.00 -6.66 4.47; Cu -0.01 3.77 7.08; Cu 1.78 -3.60 -7.07; Cu -1.80 -3.60 -7.07; Cu 1.78 -0.13 -7.93; Cu -1.79 -0.13 -7.93; Cu 1.78 -3.60 7.08; Cu -1.80 -3.60 7.08; Cu 1.78 -0.13 7.95; Cu -1.80 -0.13 7.95; Cu 0.00 5.94 -5.79; Cu 0.00 5.94 5.80; Cu -0.01 1.57 -8.34; Cu -0.01 -5.34 -6.61; Cu -0.01 1.57 8.35; Cu 0.00 -5.34 6.62; Cu 3.57 -1.84 -7.52; Cu -3.58 -1.84 -7.52; Cu 3.57 -1.84 7.53; Cu -3.58 -1.84 7.54; Cu 3.57 1.57 -8.35; Cu -3.58 1.57 -8.35; Cu 3.57 1.57 8.36; Cu -3.58 1.57 8.36; Cu 1.78 3.31 -8.75; Cu -1.80 3.31 -8.75; Cu 1.78 3.32 8.76; Cu -1.79 3.32 8.76; Cu -0.01 -4.06 -8.75; Cu 1.78 -2.24 -9.22; Cu -0.01 -4.05 8.77; Cu -1.80 -2.24 -9.22; Cu 1.78 -2.24 9.24; Cu -1.80 -2.24 9.24; Cu -0.01 -0.54 -9.76; Cu -0.01 -0.54 9.77; Cu 1.78 1.08 -10.10; Cu -1.80 1.08 -10.10; Cu 1.78 1.08 10.12; Cu -1.80 1.08 10.12; Cu 3.57 -0.54 -9.76; Cu -3.59 -0.54 -9.76; Cu 3.57 -0.54 9.77; Cu -3.59 -0.54 9.77; Cu -0.01 5.13 -9.22; Cu -0.01 5.13 9.23; Cu -0.01 7.25 -7.93; Cu -0.01 7.25 7.94; Cu -0.01 2.92 -10.43; Cu -0.01 2.92 10.44; Cu -0.01 -2.67 -10.80; Cu -0.01 -2.67 10.81; Cu 1.78 -4.45 -10.43; Cu -1.80 -4.45 -10.43; Cu 1.78 -4.45 10.44; Cu -1.80 -4.45 10.44; Cu -0.01 -6.29 -10.10; Cu 1.78 4.70 -10.80; Cu -0.01 -6.29 10.12; Cu -1.80 4.70 -10.80; Cu 1.78 4.70 10.81; Cu -1.80 4.70 10.81; Cu -0.01 0.76 -11.96; Cu 1.78 -1.10 -11.96; Cu -1.80 -1.10 -11.96; Cu 1.78 2.56 -11.96; Cu -1.80 2.56 -11.96; Cu 3.57 0.76 -11.96; Cu -3.59 0.76 -11.96; Cu -0.01 -4.81 -11.96; Cu -0.01 6.28 -11.96"}, "run_times": ["relaxations with the learned potential PET-MAD, which propose the guest's sites, 3 runs (108 to 162 atoms): 96 to 327 s each on 16 vCPUs (AMD EPYC).", "r²SCAN relaxation, 6 runs (108 to 162 atoms): 95 to 452 s each on 8 vCPUs (AMD EPYC, Intel Xeon).", "r²SCAN single point, with a search for lower electronic states, in the DFT code, 2 runs (108 atoms): 354 to 633 s each on 16 vCPUs (AMD EPYC).", "PBEsol stresses of the perfect crystal, for its lattice, in the DFT code (1 atoms): 4 s on 16 vCPUs (AMD EPYC).", "PBEsol single point, with a search for lower electronic states, in the DFT code, 2 runs (108 atoms): 319 to 601 s each on 8 vCPUs (AMD EPYC).", "RPBE stresses of the perfect crystal, for its lattice, in the DFT code (1 atoms): 5 s on 16 vCPUs (AMD EPYC).", "RPBE single point, with a search for lower electronic states, in the DFT code, 2 runs (108 atoms): 466 to 1,300 s each on 8 vCPUs (AMD EPYC).", "r²SCAN relaxation, 8 runs (162 to 163 atoms): 317 to 1,326 s each on 16 vCPUs (AMD EPYC 9755, Intel Xeon).", "r²SCAN single point, with a search for lower electronic states, in the DFT code, 2 runs (162 atoms): 61 to 83 s each on one H200.", "r²SCAN single point, with a search for lower electronic states, in the DFT code, 10 runs (162 to 163 atoms): 40 to 146 s each on one H100.", "PBEsol single point, with a search for lower electronic states, in the DFT code, 3 runs (162 atoms): 34 to 38 s each on one H100.", "PBEsol single point, with a search for lower electronic states, in the DFT code (162 atoms): 546 s on 16 vCPUs (AMD EPYC).", "RPBE single point, with a search for lower electronic states, in the DFT code, 3 runs (162 atoms): 39 to 50 s each on one H100.", "RPBE single point, with a search for lower electronic states, in the DFT code (162 atoms): 647 s on 16 vCPUs (Intel Xeon).", "r²SCAN relaxation (162 atoms): 13 s on one H200.", "r²SCAN relaxation, 4 runs (162 atoms): 18 to 37 s each on one H100.", "PBEsol single point, with a search for lower electronic states, in the DFT code (162 atoms): 30 s on one H200.", "RPBE single point, with a search for lower electronic states, in the DFT code (162 atoms): 32 s on one H200."]}